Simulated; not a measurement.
{"property": "wetting of a surface by a metal: the energies of its first pseudomorphic layers", "metal": "Ir", "substrate": "Pt(100)", "series": ["Whole layers on Pt(100), by the metal", "Whole layers of Ir, by the substrate"], "slab": "The slab was cut from the bulk crystal, and its lowest 2 atoms are held. Its cell has 9 atoms.", "method": "Plane-wave PAW DFT, with a dipole correction, a 17×17 k-mesh and 0.15 eV of Gaussian smearing, from which the energies are extrapolated to none. r²SCAN+rVV10 (cutoff 570 eV) chose the structures. PBEsol (420 eV), rev-vdW-DF2 (420 eV) and RPBE (420 eV) relaxed those again wherever they give a value, with no wider search. Each of these has its own lattice constant. In the DFT code each final energy had a search for lower electronic states with collinear spins, which doesn't try every magnetic order. There is no spin–orbit, zero-point or thermal term, and no vibrations were calculated. The free atom is in each method's lowest state, which needn't be the real atom's.", "search": "Each layer has one atom in the face's smallest cell. It was relaxed from each deep hollow of the best stack so far. Each method then relaxed the best again from a shifted start with no symmetry, while the other places may be saddles. The buried layer began as the first, with its atom and the substrate's top one swapped. The face's smallest cell allows nothing with a longer period, such as a slightly denser or looser layer, a dislocation, a ripple, or an alloy or antiferromagnetic order within a layer, any of which could lie lower. The clean face is unreconstructed too, which favours wetting where the real one reconstructs.", "definitions": "A layer's energy is the best stack's with it less the best without it, for each atom, over the unstrained bulk metal. If the first is negative, a whole layer is lower than large islands on this bare surface, so the metal wets it in equilibrium. If it's positive, this pseudomorphic layer alone doesn't wet.", "known_errors": "This method missed our own mark against measurements. In r²SCAN+rVV10 the first layer's sign gave the observed growth in 29 of 35 pairs, and wrongly said 'wets' in 1 and 'does not wet' in 5, while guessing that metals alone are wetted gets 29. Most of the latter misses are cobalt's. Real growth needn't be in equilibrium, and no nitride or carbide was among those pairs. On twelve of their own faces, metals' layers, which should be zero, were within 0.04 eV of it (about 1% of their cohesive energies). The smallest cell can hold a layer that isn't stable. Growing a stack layer by layer can miss a lower one. ", "doubts": ["Some of these results are doubtful; see the notes after them."], "layers'_energies_over_the_bulk_metal_eV": {"layer 1": {"r²SCAN+rVV10": 0.76, "PBEsol": 0.71, "rev-vdW-DF2": 0.7, "RPBE": 0.72}, "layer 2": {"r²SCAN+rVV10": -0.15, "PBEsol": -0.15, "rev-vdW-DF2": -0.14, "RPBE": -0.14}, "layer 3": {"r²SCAN+rVV10": 0.05, "PBEsol": 0.04, "rev-vdW-DF2": 0.04, "RPBE": 0.05}}, "agreement_on_the_sign": {"layer 1": "all 4 methods agree", "layer 2": "all 4 methods agree", "layer 3": "too close to tell, as a value is within 0.04 eV of zero"}, "first_layer's_change_of_the_surface_energy_J_per_m2": {"r²SCAN+rVV10": 1.57, "PBEsol": 1.49, "rev-vdW-DF2": 1.44, "RPBE": 1.44}, "first_layer's_binding_against_free_atoms_eV": {"r²SCAN+rVV10": 6.82, "PBEsol": 7.66, "rev-vdW-DF2": 7.01, "RPBE": 5.81}, "first_layer_buried_under_the_substrate's_top_layer_over_lying_on_it_eV": {"r²SCAN+rVV10": -0.62, "PBEsol": -0.61, "rev-vdW-DF2": -0.58, "RPBE": -0.59}, "free_atom's_unpaired_electrons": {"r²SCAN+rVV10": 3.0, "PBEsol": 3.0, "rev-vdW-DF2": 3.0, "RPBE": 3.0}, "bulk_metal_cohesive_energy_eV": {"r²SCAN+rVV10": 7.58, "PBEsol": 8.38, "rev-vdW-DF2": 7.71, "RPBE": 6.53}, "in_r²SCAN+rVV10": {"surface_cell_ang": [[2.776, 0.0], [0.0, 2.776]], "bulk_metal": "fcc, with a = 3.834 Å", "principal_strains_of_the_layers_percent": {"against its own fcc (100)": [2.4, 2.4]}, "clean_slab": {"work_function_eV": 5.81}, "with 1 layer": {"neighbours_beneath_from_the_first_layer_up": ["4 Pt at 2.67 Å, and straight above Pt at a depth of 3.79 Å"], "bader_charges_from_the_first_layer_up_e": [0.02], "Hirshfeld_moments_from_the_first_layer_up_muB": [0.0], "top_layer's_d_band_centre_within_-10_to_8_eV_of_the_Fermi_level_eV": -1.95, "work_function_eV": 5.9, "atoms_ang": ["Pt 0.000 0.000 2.000", "Pt 1.388 1.388 3.963", "Pt -0.001 -0.001 5.911", "Pt 1.386 1.386 7.870", "Pt -0.003 -0.003 9.833", "Pt 1.384 1.384 11.798", "Pt -0.004 -0.004 13.768", "Pt 1.384 1.384 15.756", "Pt -0.004 -0.004 17.737", "Ir 1.383 1.383 19.541"]}, "with 2 layers": {"neighbours_beneath_from_the_first_layer_up": ["4 Pt at 2.76 Å, and straight above Pt at a depth of 3.95 Å", "4 Ir at 2.61 Å, and straight above Pt at a depth of 3.67 Å"], "bader_charges_from_the_first_layer_up_e": [0.15, -0.05], "Hirshfeld_moments_from_the_first_layer_up_muB": [0.04, 0.06], "top_layer's_d_band_centre_within_-10_to_8_eV_of_the_Fermi_level_eV": -2.17, "work_function_eV": 5.8, "atoms_ang": ["Pt 0.000 0.000 2.000", "Pt 1.388 1.388 3.963", "Pt 0.000 0.000 5.913", "Pt 1.387 1.387 7.875", "Pt -0.001 -0.001 9.840", "Pt 1.387 1.387 11.803", "Pt -0.002 -0.002 13.766", "Pt 1.386 1.386 15.743", "Pt -0.002 -0.002 17.744", "Ir 1.386 1.386 19.689", "Ir 2.774 2.774 21.410"]}, "with 3 layers": {"neighbours_beneath_from_the_first_layer_up": ["4 Pt at 2.75 Å, and straight above Pt at a depth of 3.92 Å", "4 Ir at 2.70 Å, and straight above Pt at a depth of 3.79 Å", "4 Ir at 2.64 Å, and straight above Ir at a depth of 3.63 Å"], "bader_charges_from_the_first_layer_up_e": [0.05, 0.12, -0.08], "Hirshfeld_moments_from_the_first_layer_up_muB": [0.0, 0.0, 0.0], "top_layer's_d_band_centre_within_-10_to_8_eV_of_the_Fermi_level_eV": -2.0, "work_function_eV": 5.6, "atoms_ang": ["Pt 0.000 0.000 2.000", "Pt 1.388 1.388 3.963", "Pt 0.000 0.000 5.913", "Pt 1.388 1.388 7.876", "Pt 0.000 0.000 9.842", "Pt 1.387 1.387 11.805", "Pt -0.001 -0.001 13.768", "Pt 1.387 1.387 15.739", "Pt -0.001 -0.001 17.731", "Ir 1.386 1.386 19.660", "Ir 2.774 2.774 21.517", "Ir 4.162 4.162 23.288"]}, "with the buried layer": {"top_atoms_ang": ["Pt -0.001 -0.001 13.784", "Pt 1.387 1.387 15.764", "Ir -0.001 -0.001 17.637", "Pt 1.387 1.387 19.465"]}}, "notes_on_the_results": {"doubts": ["The program questioned the state or energy of the stack of 3 in r²SCAN+rVV10 (unconfirmed_state) and the buried layer in r²SCAN+rVV10 (unconfirmed_nonmagnetic_state)."]}, "run_times": ["r²SCAN+rVV10 relaxation of a bulk metal in the DFT code, 2 runs (1 atoms): 10 to 12 s each on 8 vCPUs (AMD EPYC).", "r²SCAN+rVV10 relaxation of a clean slab (9 atoms): 249 s on 16 vCPUs (AMD EPYC).", "r²SCAN+rVV10 relaxation of whole layers, with the search for lower states, in the DFT code, 4 runs (10 to 12 atoms): 388 to 803 s each on 8 vCPUs (AMD EPYC).", "r²SCAN+rVV10 relaxation of whole layers from a shifted start, with no symmetry, in the DFT code, 8 runs (10 to 12 atoms): 103 to 767 s each on 8 vCPUs (AMD EPYC).", "PBEsol relaxation of a bulk metal in the DFT code, 2 runs (1 atoms): 7 to 8 s each on 8 vCPUs (AMD EPYC).", "PBEsol relaxation of a clean slab (9 atoms): 7 s on 16 vCPUs (AMD EPYC).", "PBEsol relaxation of whole layers, with the search for lower states, in the DFT code, 4 runs (10 to 12 atoms): 67 to 92 s each on 8 vCPUs (AMD EPYC).", "PBEsol relaxation of whole layers from a shifted start, with no symmetry, in the DFT code, 4 runs (10 to 12 atoms): 49 to 176 s each on 8 vCPUs (AMD EPYC).", "rev-vdW-DF2 relaxation of a bulk metal in the DFT code, 2 runs (1 atoms): 7 to 9 s each on 8 vCPUs (AMD EPYC).", "rev-vdW-DF2 relaxation of a clean slab (9 atoms): 7 s on 16 vCPUs (AMD EPYC).", "rev-vdW-DF2 relaxation of whole layers, with the search for lower states, in the DFT code, 4 runs (10 to 12 atoms): 82 to 102 s each on 8 vCPUs (AMD EPYC).", "rev-vdW-DF2 relaxation of whole layers from a shifted start, with no symmetry, in the DFT code, 4 runs (10 to 12 atoms): 40 to 181 s each on 8 vCPUs (AMD EPYC).", "RPBE relaxation of a bulk metal in the DFT code, 2 runs (1 atoms): 8 to 9 s each on 8 vCPUs (AMD EPYC).", "RPBE relaxation of a clean slab (9 atoms): 8 s on 16 vCPUs (AMD EPYC).", "RPBE relaxation of whole layers, with the search for lower states, in the DFT code, 4 runs (10 to 12 atoms): 75 to 163 s each on 8 vCPUs (AMD EPYC).", "RPBE relaxation of whole layers from a shifted start, with no symmetry, in the DFT code, 4 runs (10 to 12 atoms): 44 to 103 s each on 8 vCPUs (AMD EPYC).", "r²SCAN+rVV10 single point of a clean slab, with the search for lower states, in the DFT code (9 atoms): 249 s on 16 vCPUs (AMD EPYC).", "r²SCAN+rVV10 states of a free atom in the DFT code (1 atoms): 242 s on 8 vCPUs (AMD EPYC).", "PBEsol single point of a clean slab, with the search for lower states, in the DFT code (9 atoms): 45 s on 16 vCPUs (AMD EPYC).", "PBEsol states of a free atom in the DFT code (1 atoms): 30 s on 8 vCPUs (AMD EPYC).", "rev-vdW-DF2 single point of a clean slab, with the search for lower states, in the DFT code (9 atoms): 49 s on 16 vCPUs (AMD EPYC).", "rev-vdW-DF2 states of a free atom in the DFT code (1 atoms): 164 s on 8 vCPUs (AMD EPYC).", "RPBE single point of a clean slab, with the search for lower states, in the DFT code (9 atoms): 49 s on 16 vCPUs (AMD EPYC).", "RPBE states of a free atom in the DFT code (1 atoms): 49 s on 8 vCPUs (AMD EPYC)."]}